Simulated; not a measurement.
{"formula": "Rb5Nb2S4Cl9", "space_group": "Immm", "property": "orbital make-up of the electronic states", "method": {"name": "r²SCAN+rVV10, with Löwdin's projections of the states", "program": "our DFT code", "known_error": "In our tests on 61 crystals, our DFT code and VASP agreed within 0.05 eV on a centre and 1 point on a share nine times in ten, but another choice of orbitals often changes a share by 10 to 60% of itself, and typically moves a centre by 0.1 eV, or by 0.3 for an early metal's d and 0.7 for a metal's p."}, "notes": ["Our DFT code projects the states on free atoms' orbitals, made orthogonal by Löwdin's method, and our own script averages over energy, so counts and shares are approximate.", "A shell's centre is the mean energy of the middle 80% of its filled states, over all its element's atoms, and its marks are the means around their 10% and 90% points. Its count includes its share of the bonds, so a formally empty shell has one too.", "Energies are from the valence-band top, and states are counted down to −17 eV. A shell may have gaps between its marks, so its centre is a mean and needn't be a level. Weight in a distant band can pull a mark far out, and the centre too.", "The shares of the highest filled and the lowest empty state are means over any states that are degenerate with them. Those within 0.3 eV can differ, since a flatter band nearby can outweigh that state.", "The rest of the states lies in shells that aren't named, such as most elements' outer s, or in no orbital, as between the atoms. Most metals' empty p shells aren't projected on, so their neighbours' counts and shares take in part of that weight.", "These states are calculated without spin–orbit coupling, which would split Rb 4p.", "The remaining notes are on the crystal's structure and ground state.", "The gap in r²SCAN+rVV10 is typically 20 to 30% too narrow, by our tests."], "structure": {"cell": {"a": 7.013, "b": 9.807, "c": 15.798}, "sites": [["Rb", "2a", 0, 0, 0], ["Rb", "8l", 0, 0.2798, 0.3359], ["Nb", "4j", 0.5, 0, 0.4083], ["S", "8n", 0.2528, 0.3976, 0], ["Cl", "2b", 0, 0.5, 0.5], ["Cl", "8l", 0, 0.2417, 0.1336], ["Cl", "8m", 0.2558, 0, 0.2905]], "relaxed_in": "r²SCAN+rVV10", "starting_structure": "a guess, made by putting other elements into another crystal's structure, and relaxing or resizing it with learned potentials"}, "values": {"filled_shells": {"Rb 4p": {"electrons_per_atom": 6.0, "centre_eV": -10.32, "lower_mark_eV": -10.4, "upper_mark_eV": -10.2}, "Nb 4d": {"electrons_per_atom": 3.8, "centre_eV": null, "lower_mark_eV": null, "upper_mark_eV": -0.2}, "S 3p": {"electrons_per_atom": 4.2, "centre_eV": null, "lower_mark_eV": null, "upper_mark_eV": -1.5}, "Cl 3p": {"electrons_per_atom": 5.6, "centre_eV": -2.87, "lower_mark_eV": -4.3, "upper_mark_eV": -2.0}}, "shares_within_0.3_eV_of_the_valence_band_top_percent": {"Nb 4d": 70, "Cl 3p": 16, "S 3p": 9, "the rest": 4}, "shares_within_0.3_eV_of_the_conduction_band_bottom_percent": {"S 3p": 58, "Nb 4d": 31, "Cl 3p": 3, "the rest": 8}, "shares_of_the_highest_filled_state_percent": {"Nb 4d": 71, "Cl 3p": 16, "S 3p": 10, "the rest": 4}, "shares_of_the_lowest_empty_state_percent": {"S 3p": 58, "Nb 4d": 33, "Cl 3p": 2, "the rest": 7}}, "ground_state": {"method": "r²SCAN+rVV10", "program": "our DFT code", "energy_above_hull_meV_per_atom": 0, "magnetic_order": "none"}, "notes_on_the_results": {"notes": ["Part of Nb 4d lies far down, among the s bands, which pull its lower mark down to −10.6 eV, and can pull its centre too, which comes out at −3.56 eV, so neither is given as a value.", "Part of S 3p lies far down, among the s bands, which pull its lower mark down to −7.7 eV, and can pull its centre too, which comes out at −4.35 eV, so neither is given as a value.", "The highest energy at which Rb 4p holds most of the states is −10.22 eV, and the next band begins 3.85 eV above that."]}, "run_times": {"this_property": ["Our DFT code, r²SCAN+rVV10 single point with density of states (20 atoms, 4×4×4 k-mesh, 9×9×9 k-mesh for the density of states): 50 s on 16 vCPUs (AMD EPYC)."]}}